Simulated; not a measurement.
{"reaction": "RhCl(CO)2 + GeH3 → Rh(CO)2 + GeH3Cl", "what": "Abstraction in the gas: GeH3 takes Cl from Rh.", "about": "One reaction of two uncharged molecules in the gas. The first is a precursor for atomic layer or chemical vapour deposition, a fragment of one or the product of its earlier exchanges, and the other a co-reactant, etchant, by-product or radical that it may meet. Such reactions run where doses overlap, and are only analogues of those on a surface. The reaction was listed by rule, so the same pair may react faster in another way, and its molecules may never have been made. Each is taken as a monomer, though some, such as BH3 and many of Al's, dimerise. Formulas show which atoms are joined, and no multiple bonds.", "method": {"program": "PySCF 2.15.1, in Gaussian basis sets with density fitting. Elements beyond Kr have scalar-relativistic core potentials, and lighter ones no relativity.", "search": "The learned potential OrbMol-v2 searched each molecule's shapes, conformers and spins. It sought the path from random guesses with the bonds half made, and by drawing the free molecules together, and followed each saddle down on both sides. Isomers of one complex are taken to interconvert freely.", "structures": "The lowest few forms of each molecule and the lowest path's saddles were relaxed in ωB97X-D3(BJ), in def2-TZVP with def2-SVP on C and H. So were that path's intermediates, and the reactants' complex and the deepest one where the potential binds them by over 34 kJ/mol, in one whole spin. That functional also gave the harmonic vibrations (by finite differences), the dipoles, the Mayer bond orders and the Hirshfeld charges, whose free atoms are spherical, spin-restricted Hartree–Fock ones.", "energies": "Single points on those structures in def2-TZVPD, with no counterpoise correction. ωB97M-V is the main method, and each molecule has the spin that is lowest in it. Open shells are unrestricted, and so is a singlet saddle, pair's complex or molecule with a partly filled d shell, where ωB97X-D3(BJ) finds that lower. Those states were tested for stability only in that functional, from which the others start. The d⁰ molecules of Cr, Ru and Os were tested too, unless a doubt says otherwise, but are taken as open shells only where all four functionals prefer that by 8 kJ/mol or more, since exact exchange favours it. Other singlet molecules are restricted and untested. r²SCAN has no exact exchange, and usually puts barriers too low. Spin–orbit coupling is left out, but for the levels of free O, OH and halogen atoms, which are from separate first-order PBE0 runs in our DFT code.", "CCSD(T)": "On restricted Hartree–Fock orbitals with a frozen core, in def2-TZVPP, plus MP2's change on going to def2-QZVPP. It isn't extrapolated to a complete basis. Transition metals' outer s and p shells, and the d shells of Ga to Br and In to I, are correlated in these valence bases with no counterpoise correction, which overbinds their saddles and complexes (by up to 26 kJ/mol, or 39%, in a few tests in MP2).", "thermal_terms": "Ideal gases at 1 bar, of rigid rotors with unscaled harmonic vibrations, each in one conformer. The entropy of modes under about 100 cm⁻¹ is damped by Grimme's formula. All the methods share these terms.", "rates": "Transition-state theory from the free reactants over each saddle, with Eckart's tunnelling. That is in series with their meeting, as hard spheres 5 Å across, and with the products' parting, by detailed balance with such a meeting (or for a single product, with its falling apart at kT/h). They're forward rates, in the limit of high pressure, with any complex in a steady state. An error of 10 kJ/mol changes one eightfold at 300 °C. The shared entropies' error can be tenfold too, and isn't in the spread."}, "known_errors": ["Against measurements on small molecules, ωB97M-V missed three of our five marks. Its reaction enthalpies are off by 7 kJ/mol on average (8%) in 27 cases with no transition metal, which passed, and by 20 (24%) in 14 with one, which missed. Its 16 rates of abstraction are off threefold on average, which passed. Its 12 other rates are off twentyfold, and their changes between like cases by 106%, which missed. The worst are its only two of transition metals: Ti(NMe2)4 with NH3 is ten million times too slow, for no known reason, and Fe(CO)4 with H2, which changes spin, 20,000 times too fast. Its 20 activation energies are off by 7 kJ/mol (42%), which missed. In that order CCSD(T), which lacks that Ti case, is off by 6%, 16%, elevenfold, eightfold and 21%. Four more cases have no calculated rate. Nearly all the rates are of silanes and germanes, and none is of Mo, W, Ru, Rh or Ir, nor of an exchange between centres, a silylation, an addition to an oxo or a transfer of O.", "In 47 random cases with a rate, most of them small, a separate search from other random starts gave one over ten times higher in 1 (2%), by 300,000 times, and over ten times lower in 2.", "DFT refines only the potential's lowest saddle for a stage, unless that fails. "], "molecules": {"RhCl(CO)2": {"spin": "singlet", "reacting_bonds": ["Rh–Cl 2.24 Å, order 0.84"], "charges_e": ["Rh +0.27"], "dipole_D": 3.4, "symmetry_number": 1}, "GeH3": {"spin": "doublet", "dipole_D": 0.02, "symmetry_number": 3}, "Rh(CO)2": {"spin": "doublet", "charges_e": ["Rh +0.03"], "dipole_D": 0.02, "symmetry_number": 2}, "GeH3Cl": {"spin": "singlet", "reacting_bonds": ["Ge–Cl 2.15 Å, order 1.01"], "charges_e": ["Ge +0.33"], "dipole_D": 2.04, "symmetry_number": 3}}, "reaction_enthalpy_at_298_K_kJ_mol": {"ωB97M-V": -56.2, "PW6B95-D3(BJ)": -57.3, "PBE0-D3(BJ)": -42.0, "r²SCAN-D4": -4.3, "CCSD(T)": -30.3, "range": "53.0 kJ/mol, 139% of their mean size", "signs": "agree"}, "of_which_zero_point_kJ_mol": 4.6, "reaction_entropy_at_298_K_J_mol_K": -7.6, "ωB97M-V_reaction_free_energy_at_1_bar_kJ_mol": {"100 °C": -53.3, "200 °C": -52.4, "300 °C": -51.5, "400 °C": -50.6}, "paths": [{"whole_spin": "doublet", "tries": 264, "path": "The lowest found. A lower one may exist.", "stages": [{"saddle_between": "the reactants' complex and the products' complex, by descents in DFT", "imaginary_mode_cm-1": "117i", "enthalpy_over_the_free_reactants_at_298_K_kJ_mol": {"ωB97M-V": -84.8, "PW6B95-D3(BJ)": -91.3, "PBE0-D3(BJ)": -89.0, "r²SCAN-D4": -85.0, "CCSD(T)": -83.8, "range": "7.5 kJ/mol, 9% of their mean size", "signs": "agree"}, "of_which_zero_point_kJ_mol": 4.0, "entropy_at_298_K_J_mol_K": -143.5, "parting": ["Rh–Cl 2.37 Å, order 0.50"], "forming": ["Ge–Cl 2.40 Å, order 0.59"], "other_bonds_between_the_two": ["Rh–Ge 2.61 Å, order 0.41"], "charge_on_the_first_reactants_atoms_e": -0.12, "spin_on_them": 0.7, "structure_Å": "Rh 0.00 0.00 0.00; C 0.19 1.85 0.51; O 0.30 2.95 0.77; C -0.48 0.39 -1.76; O -0.78 0.63 -2.83; Cl 0.50 -1.29 1.92; Ge -0.03 -2.61 -0.01; H 0.99 -2.60 -1.17; H -1.52 -2.61 -0.42; H 0.23 -3.87 0.82"}], "lowest_complexes_found": [{"what": "the reactants' complex", "enthalpy_over_the_free_reactants_at_298_K_kJ_mol": {"ωB97M-V": -146.2, "PW6B95-D3(BJ)": -146.4, "PBE0-D3(BJ)": -147.5, "r²SCAN-D4": -148.0, "range": "1.8 kJ/mol, 1% of their mean size", "signs": "agree"}, "entropy_at_298_K_J_mol_K": -142.1, "parting": ["Rh–Cl 2.27 Å, order 0.89"], "forming": ["Ge–Cl 3.16 Å, order 0.06"], "other_bonds_between_the_two": ["Rh–Ge 2.40 Å, order 0.86"], "charge_on_the_first_reactants_atoms_e": -0.02, "spin_on_them": 0.93}]}], "rates": {"°C": [100, 200, 300, 400], "log10_rate_constant_cm3_per_molecule_and_s": {"ωB97M-V": [-9.5, -9.5, -9.4, -9.4], "PW6B95-D3(BJ)": [-9.5, -9.5, -9.4, -9.4], "PBE0-D3(BJ)": [-9.5, -9.5, -9.4, -9.4], "r²SCAN-D4": [-9.8, -9.8, -9.8, -9.8], "CCSD(T)": [-9.5, -9.5, -9.4, -9.4], "range": [0.3, 0.3, 0.4, 0.4]}, "ωB97M-V_log10_chance_per_collision": [0.0, 0.0, 0.0, 0.0], "ωB97M-V_limited_at_300_°C_by": "the reactants' meeting, so this is only a ceiling, and the need to line up can make the real rate far lower", "ωB97M-V_tunnelling_factor_at_the_highest_saddle": [1.0, 1.0, 1.0, 1.0]}, "doubts": ["Some of these results are doubtful; see the notes after them."], "notes_on_the_results": {"doubts": ["Its highest saddle lies below the free reactants in electronic energy, where transition-state theory overstates the rate. No barrier was sought on the way into the complex before it."]}, "run_times": ["search over shapes, conformers and spins, with the learned potential OrbMol-v2, 4 runs (4 to 6 atoms): 11 to 26 s each on 4 vCPUs (AMD EPYC, Intel Xeon).", "ωB97X-D3(BJ) relaxations and vibrations, and single points in four functionals, in PySCF, 2 runs (5 to 6 atoms): 289 to 1,873 s each on 16 vCPUs (AMD EPYC, Intel Xeon).", "ωB97X-D3(BJ) relaxations and vibrations, and single points in four functionals, in PySCF, 2 runs (4 to 5 atoms): 32 to 82 s each on 4 vCPUs (AMD EPYC).", "search for a reaction's path, with the learned potential OrbMol-v2, 2 runs (10 atoms): 225 to 405 s each on 16 vCPUs (AMD EPYC).", "ωB97X-D3(BJ) saddle search and vibrations, and single points in four functionals, in PySCF (10 atoms): 2,561 s on 8 vCPUs (AMD EPYC).", "ωB97X-D3(BJ) relaxation of a complex, its vibrations, and single points in four functionals, in PySCF (10 atoms): 1,185 s on 8 vCPUs (AMD EPYC).", "CCSD(T) in a triple-zeta basis, and MP2 in that and a quadruple-zeta one, in PySCF (10 atoms): 9,396 s on 32 vCPUs (AMD EPYC).", "CCSD(T) in a triple-zeta basis, and MP2 in that and a quadruple-zeta one, in PySCF, 2 runs (5 to 6 atoms): 564 to 988 s each on 8 vCPUs (AMD EPYC).", "CCSD(T) in a triple-zeta basis, and MP2 in that and a quadruple-zeta one, in PySCF, 2 runs (4 to 5 atoms): 41 to 65 s each on 4 vCPUs (AMD EPYC)."]}